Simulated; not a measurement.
{"series": "Single impacts of H at 5 eV on amorphous SiO₂, along the normal, aimed at point 1 of an evenly scattered sequence", "what_changes": "the surface's ending or coverage, and with it the atoms at the aim", "about": "These values are gathered from the members' own records, and the series may have further members that aren't given here. A pair of members is compared in the methods that have both. The methods disagree on it if two put it in opposite orders, each by more than any stated margin, and it's otherwise too close to tell if one is within that margin. Signs are counted likewise. A percentage is null where the mean size is within the margin. Agreement between methods doesn't show that they're right.", "quantities": [{"quantity": "the share of its energy that the projectile takes away, in %", "methods_and_checks": ["Each value is from one trajectory of a neutral atom into a slab at rest, by Born–Oppenheimer dynamics in VASP in the functional that is named. It hasn't been checked against measurements. The periodic cells are small, which can change what leaves and the damage. Such cells were tested against much larger ones with Ar, on a learned potential. Where either cell lost an atom off its top, both lost as many in about 70%. The counts of broken bonds differed by 28% of their mean. Bonds are judged by distance."], "members": [{"member": "a rearranged form of amorphous SiO₂ with F", "note": "In r²SCAN: The H is reflected, and keeps 3.57 eV (71.4% of its energy). Nothing else leaves within 108 fs. No bond is left broken or new.", "r²SCAN": 71.4}, {"member": "amorphous SiO₂ with 1.4 free OH per nm²", "note": "In r²SCAN: The H is reflected, and keeps 4.00 eV (80.0% of its energy). Nothing else leaves within 80 fs. No bond is left broken or new. Its own record lists a doubt.", "r²SCAN": 80.0}, {"member": "amorphous SiO₂ with 4.1 Si–CH₃ per nm²", "note": "In r²SCAN: The H stays, and once relaxed lies 5.3 Å beneath the host's top, 2.15 Å from the nearest O. Nothing leaves within 238 fs. Once relaxed, the slab's remaining atoms are within 0.4 Å of their places, and no bond between them is broken or new. Its own record lists a doubt.", "r²SCAN": 0.0}]}, {"quantity": "the projectile's greatest depth beneath the top layer of Si atoms, in Å", "methods_and_checks": ["Each value is from one trajectory of a neutral atom into a slab at rest, by Born–Oppenheimer dynamics in VASP in the functional that is named. It hasn't been checked against measurements. That layer's height is the one above which the slab at rest has about one such atom per 30 Å²."], "members": [{"member": "a rearranged form of amorphous SiO₂ with F", "note": "Its highest Si, which is bonded to 3 O and 1 F, lies 1.1 Å above that layer, and its highest atom of any kind 2.3 Å.", "r²SCAN": -0.61}, {"member": "amorphous SiO₂ with 1.4 free OH per nm²", "note": "Its highest Si, which is bonded to 4 O, lies 0.7 Å above that layer, and its highest atom of any kind 1.8 Å. Its own record lists a doubt.", "r²SCAN": -1.64}, {"member": "amorphous SiO₂ with 4.1 Si–CH₃ per nm²", "note": "Its highest Si, which is bonded to 1 C and 3 O, lies 0.6 Å above that layer, and its highest atom of any kind 2.8 Å. Its own record lists a doubt.", "r²SCAN": 5.24}]}, {"quantity": "the greatest kinetic energy of any of the slab's atoms, in eV", "methods_and_checks": ["Each value is from one trajectory of a neutral atom into a slab at rest, by Born–Oppenheimer dynamics in VASP in the functional that is named. It hasn't been checked against measurements."], "members": [{"member": "a rearranged form of amorphous SiO₂ with F", "r²SCAN": 0.51}, {"member": "amorphous SiO₂ with 1.4 free OH per nm²", "note": "Its own record lists a doubt.", "r²SCAN": 0.55}, {"member": "amorphous SiO₂ with 4.1 Si–CH₃ per nm²", "note": "Its own record lists a doubt.", "r²SCAN": 0.26}]}, {"quantity": "the potential energy at the step with the greatest force on the projectile, in eV", "methods_and_checks": ["Single points in VASP on structures from one r²SCAN trajectory for each member, counted from the slab at rest and the projectile far away. All the methods share those structures, and what an impact leaves is partly chance, so their agreement doesn't make a jump between members a trend. No such energy has been checked against a measurement."], "members": [{"member": "a rearranged form of amorphous SiO₂ with F", "r²SCAN": 3.7, "r²SCAN+rVV10": 3.64, "PBEsol": 3.32, "RPBE": 3.78}, {"member": "amorphous SiO₂ with 1.4 free OH per nm²", "note": "Its own record lists a doubt.", "r²SCAN": 3.77, "r²SCAN+rVV10": 3.73, "PBEsol": 3.53, "RPBE": 3.88}, {"member": "amorphous SiO₂ with 4.1 Si–CH₃ per nm²", "note": "Its own record lists a doubt.", "r²SCAN": 3.47, "r²SCAN+rVV10": 3.39, "PBEsol": 2.93, "RPBE": 3.54}], "agreement": {"margin": 0.2, "all methods": {"on_each_member's_sign": {"agree": 3, "disagree": 0}, "on_each_pair's_order": {"agree": 2, "disagree": 0, "too_close_to_tell": 1}}, "r²SCAN+rVV10 against r²SCAN": {"on_each_member's_sign": {"agree": 3, "disagree": 0}, "on_each_pair's_order": {"agree": 2, "disagree": 0, "too_close_to_tell": 1}, "mean_difference": -0.06, "mean_absolute_difference_as_percent_of_the_mean_size": 1.6, "mean_absolute_difference_in_changes_between_members_as_percent_of_their_mean_size": null}, "PBEsol against r²SCAN": {"on_each_member's_sign": {"agree": 3, "disagree": 0}, "on_each_pair's_order": {"agree": 2, "disagree": 0, "too_close_to_tell": 1}, "mean_difference": -0.387, "mean_absolute_difference_as_percent_of_the_mean_size": 10.6, "mean_absolute_difference_in_changes_between_members_as_percent_of_their_mean_size": null}, "RPBE against r²SCAN": {"on_each_member's_sign": {"agree": 3, "disagree": 0}, "on_each_pair's_order": {"agree": 2, "disagree": 0, "too_close_to_tell": 1}, "mean_difference": 0.0867, "mean_absolute_difference_as_percent_of_the_mean_size": 2.4, "mean_absolute_difference_in_changes_between_members_as_percent_of_their_mean_size": null}}}]}